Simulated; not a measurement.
{"series": "Adsorption of Si(OEt)4 on β-Ga₂O₃(010)", "what_changes": "how the surface is ended", "about": "These values are gathered from the members' own records, and the series may have further members that aren't given here. A pair of members is compared in the methods that have both. The methods disagree on it if two put it in opposite orders, each by more than any stated margin, and it's otherwise too close to tell if one is within that margin. Signs are counted likewise. A percentage is null where the mean size is within the margin. Agreement between methods doesn't show that they're right.", "quantities": [{"quantity": "adsorption energy, in eV", "methods_and_checks": ["Plane-wave PAW DFT, with one adsorbate in a periodic slab's cell. A learned potential proposed the poses, r²SCAN+rVV10 relaxed the best, and the other functionals took its lowest structure, which they relaxed again on metals and left as it was elsewhere, so another form may be lower in them. Each value is for the lowest structure found in which the adsorbate stays whole, counted from the clean slab and the free adsorbate, and is negative for binding. A member that reacted in every start, or in effect in its lowest structure, is missing. Reactions weren't searched for and no barrier was calculated, so a member with no remark on a lower product may be only metastable too. Members can also differ in their cell, as each one's coverage shows, and unlike surfaces in their slab's thickness and in how fully they're ended."], "members": [{"member": "bare β-Ga₂O₃(010)", "note": "0.7 per nm²; Si bonded to the surface's O at 1.76 Å, with 1 Ga–O bond of the slab opened; counted from a metastable form of the clean slab; its class is unchecked against measurements", "r²SCAN+rVV10": -3.67, "rev-vdW-DF2": -3.06, "RPBE-D3": -2.69, "HSE06-D3": -3.65, "ωB97M-V": -3.8}, {"member": "fluorinated β-Ga₂O₃(010), with 2.9 terminal F and 8.7 bridging F per nm²", "note": "0.7 per nm²; O bonded to the surface's Ga at 1.96 Å; counted from a metastable form of the clean slab; its class is unchecked against measurements", "r²SCAN+rVV10": -2.48, "rev-vdW-DF2": -1.91, "RPBE-D3": -1.47, "HSE06-D3": -2.2, "ωB97M-V": -2.48}, {"member": "hydroxylated β-Ga₂O₃(010), with 5.8 terminal OH and 5.8 bridging OH per nm²", "note": "0.7 per nm²; O partly bonded to the surface's Ga at 2.57 Å, hydrogen-bonded; counted from a metastable form of the clean slab; its class is unchecked against measurements", "r²SCAN+rVV10": -1.18, "rev-vdW-DF2": -0.91, "RPBE-D3": -0.96, "HSE06-D3": -1.07, "ωB97M-V": -1.23}], "agreement": {"margin": 0.05, "all methods": {"on_each_member's_sign": {"agree": 3, "disagree": 0}, "on_each_pair's_order": {"agree": 3, "disagree": 0}}, "rev-vdW-DF2 against r²SCAN+rVV10": {"on_each_member's_sign": {"agree": 3, "disagree": 0}, "on_each_pair's_order": {"agree": 3, "disagree": 0}, "mean_difference": 0.483, "mean_absolute_difference_as_percent_of_the_mean_size": 19.8, "mean_absolute_difference_in_changes_between_members_as_percent_of_their_mean_size": 13.7}, "RPBE-D3 against r²SCAN+rVV10": {"on_each_member's_sign": {"agree": 3, "disagree": 0}, "on_each_pair's_order": {"agree": 3, "disagree": 0}, "mean_difference": 0.737, "mean_absolute_difference_as_percent_of_the_mean_size": 30.2, "mean_absolute_difference_in_changes_between_members_as_percent_of_their_mean_size": 31.7}, "HSE06-D3 against r²SCAN+rVV10": {"on_each_member's_sign": {"agree": 3, "disagree": 0}, "on_each_pair's_order": {"agree": 3, "disagree": 0}, "mean_difference": 0.137, "mean_absolute_difference_as_percent_of_the_mean_size": 5.6, "mean_absolute_difference_in_changes_between_members_as_percent_of_their_mean_size": 10.4}, "ωB97M-V against r²SCAN+rVV10": {"on_each_member's_sign": {"agree": 3, "disagree": 0}, "on_each_pair's_order": {"agree": 3, "disagree": 0}, "mean_difference": -0.06, "mean_absolute_difference_as_percent_of_the_mean_size": 2.5, "mean_absolute_difference_in_changes_between_members_as_percent_of_their_mean_size": 5.2}}}]}